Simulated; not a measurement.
{"material": "Ia-3 Dy₂O₃(110) on P-4m2 Si₃Ge(112) [diamond structure (110)]", "family": "junctions of semiconductors and insulators", "design": {"substrate": "Si3Ge", "film": "Dy2O3", "fit": 1}, "method": "One abrupt interface between two stoichiometric slabs in vacuum, at 0 K, with the film strained to the substrate. Indices are on the axes of each space group's standard setting. Each crystal was relaxed beforehand in r²SCAN+rVV10 in VASP. The learned potential PET-MAD ranked its faces and endings, and with D3 chose the arrangement, and but for magnetic metals and some other magnets set the film's thinning and inner displacements and each slab's far face, which DFT holds as they are. r²SCAN+rVV10 in our DFT code (PAW, 480 eV, dipole correction) relaxed up to 6 Å on each side of the interface, and the same atoms of each slab alone, for up to three pairs of endings. The values are those of the pair with the highest work of separation less the cost of its two cuts, which is the potential's less what the bare slabs gain in DFT. Band edges are those of the unstrained bulk crystals in HSE06, plus any spin–orbit shift from r²SCAN in VASP, lined up by the atoms' potentials in each slab's middle, and followed to the interface along any field there.", "check_against_measurements": {"summary": "The valence offsets were compared with published measurements on 103 pairs, whatever face was measured, and the conduction offsets on 40, many of them derived from measured gaps. They were 0.91 and 0.93 eV off (root mean square). Half of the valence offsets were within 0.38 eV, but 19 missed by over 1 eV, and the worst by 3.9 eV. Sorted afterwards, those with a face that is said to be made neutral by a partly filled plane, or with a warning of a field, did no better than predicting no change, and those with a gap of over 6 eV were about 1.2 eV off. The work and the dipole are unchecked. About a fifth of the library was added after this comparison: most of its magnets, ordered alloys and semimetals, every crystal of over 24 atoms, and those with Pr, Nd or a noble gas.", "properties": {"valence offset": {"bar": "missed, with a mean error in a change of 0.92 eV, against a bar of 0.35 and 1.76 for predicting no change", "least_change_taken_as_resolved": "0.95 eV"}, "conduction offset": {"bar": "missed, with a mean error in a change of 0.70 eV, against a bar of 0.35 and 1.42 for predicting no change", "least_change_taken_as_resolved": "0.95 eV"}}}, "known_limit": "Where our DFT code holds a lanthanide's 4f shell in the core, it uses pslibrary's PAW files with an added f projector. That projector was set by agreement with VASP, so a repeat in VASP isn't wholly independent.", "warnings": ["The 4f electrons of Dy are held in the core, as for a trivalent atom, by pslibrary's PAW files with an added f projector that was set by agreement with VASP.", "Si₃Ge is a small ordered cell, which stands for a crystal whose mixed atoms are usually disordered. Its gap and band edges may differ from a random one's by a few tenths of an eV.", "Only those faces of Dy₂O₃ that have small cells were tried, so it may have one of lower energy.", "Nothing tests how far the two crystals would react in time, or whether this interface could be grown. Other faces, endings or oxygen contents can give very different values."], "caution": "Some of these results are doubtful; see the notes after them.", "substrate": {"formula": "Si3Ge", "space_group": "P-4m2", "lattice_lengths_A": [3.868, 3.868, 5.496], "face": "(112)", "cells_in_the_ending": 1, "outer_planes_before_relaxing": "Si₃Ge, Si₃Ge at 2.0 Å", "on_the_relaxed_bare_face": "each element's outermost atom lies at a depth of 0.0 Å for Ge and 0.2 Å for Si", "hse06_gap_eV": 0.82, "r2scan_rvv10_gap_without_spin_orbit_coupling_eV": 0.47, "spin_orbit_coupling_included": true, "bare_ionisation_energy_eV": 5.29, "bare_electron_affinity_eV": 4.47}, "film": {"formula": "Dy2O3", "space_group": "Ia-3", "lattice_lengths_A": [10.57, 10.57, 10.57], "face": "(110)", "cells_in_the_ending": 1, "outer_planes_before_relaxing": "Dy₃O₃, DyO₃ at 0.4 Å, DyO₃ at 1.9 Å, Dy₃O₂ at 2.2 Å", "on_the_relaxed_bare_face": "each element's outermost atom lies at a depth of 0.0 Å for O and 0.1 Å for Dy", "note": "The lattice lengths are the unstrained crystal's, and the bare levels the strained film's.", "hse06_gap_eV": 5.49, "r2scan_rvv10_gap_without_spin_orbit_coupling_eV": 4.43, "spin_orbit_coupling_included": true, "bare_ionisation_energy_eV": 5.95, "bare_electron_affinity_eV": 0.46}, "fit": "1 cell of Dy₂O₃(110) on 2 of Si₃Ge(112), with [1-11] along [20-1], in 84.8 Å² and 204 atoms; the film is strained by +3.8% and +3.5% in the plane and −2.7% along its normal", "values": {"valence_offset_eV": -3.97, "conduction_offset_eV": 0.69, "work_of_separation_J_per_m2": 2.04, "shortest_distance_across_A": 1.7, "interface_dipole_eV": -3.31, "alignment": "straddling (type I), with the lower conduction edge in Si₃Ge and the higher valence edge in Si₃Ge"}, "standard_errors": {"work_of_separation_J_per_m2": 0.03, "valence_offset_eV": 0.34, "conduction_offset_eV": 0.34, "interface_dipole_eV": 0.42, "shortest_distance_across_A": 0.01}, "definitions": {"valence_offset_eV": "The film's valence edge less the substrate's.", "conduction_offset_eV": "The film's conduction edge less the substrate's.", "work_of_separation_J_per_m2": "The energy to part the interface into two relaxed slabs, with the film still strained.", "shortest_distance_across_A": "The shortest distance between an atom of the substrate and one of the film.", "interface_dipole_eV": "How far joining raises the film's levels against the substrate's, from where a common vacuum level puts them.", "standard_errors": "Rough allowances for tied endings, a field in a slab, charge in r²SCAN's bands or a semimetal's gap on the k-mesh. They aren't statistical, and leave out the method's own error."}, "search": ["the learned potential PET-MAD, with D3's dispersion, relaxed 64 placings of 2 pairs of endings, and has a work of separation of 2.05 J/m² for this one", "Si₃Ge ends, before relaxing and in one cell of its face, in Si₃Ge, Si₃Ge at 2.0 Å", "Dy₂O₃ ends, before relaxing and in one cell of its face, in Dy₃O₃, DyO₃ at 0.4 Å, DyO₃ at 1.9 Å, Dy₃O₂ at 2.2 Å", "Si₃Ge's indices are on its ordered cell's axes, and its (112) is the (110) face of its parent diamond structure", "the far face of Si₃Ge, away from the interface, is capped with hydrogen, which the count of atoms includes", "the potential has no spin, and was given Y in place of Dy"], "other_endings": ["in the same DFT with Dy₂O₃ ending in DyO₃, Dy₃O₂ at 0.4 Å, O at 0.6 Å, Dy₃O₃ at 2.1 Å, which ranks 0.07 J/m² behind: valence offset −3.30 eV, conduction offset +1.37 eV, dipole −2.47 eV and work of separation 1.97 J/m², with a bare ionisation energy of 6.12 eV for Dy₂O₃ and O–Si nearest across (its joined cell's furthest atom, of O, moved 0.54 Å; less sure, for states deep in a bare slab's gap)", "another pair of endings ties with the first, in this ranking or in the potential's alone, so its values could have come first"], "bonding": "shortest distance across 1.70 Å (O–Si, the film's atom first); contacts within 1.17 times their covalent radii and 0.7 Å of both atoms' shortest: O–Si 4.7 per nm² at 1.70–1.78 Å, Dy–Si 2.4 per nm² at 2.84–2.91 Å, Dy–Ge 3.5 per nm² at 2.92–3.41 Å", "structure": {"cell_A": [[5.47, 7.754, 0.0], [-5.47, 7.754, 0.0], [0.0, 0.0, 56.0]], "symbols": "Si Ge Si Si Si Ge Si Si Si Ge Si Si Si Ge Si Si Si Ge Si Si Si Ge Si Si Si Ge Si Si Si Ge Si Si Si Ge Si Si Si Ge Si Si Si Ge Si Si Si Ge Si Si H H H H Si Ge Si Si Si Ge Si Si Si Ge Si Si Si Ge Si Si Si Ge Si Si Si Ge Si Si Si Ge Si Si Si Ge Si Si Si Ge Si Si Si Ge Si Si Si Ge Si Si Si Ge Si Si H H H H O Dy O O Dy Dy O O Dy O Dy O O O Dy Dy O O O Dy O Dy O O Dy Dy O O Dy O Dy O O O Dy Dy O O O Dy O Dy O O Dy Dy O O Dy O Dy O O O Dy Dy O O O Dy O Dy O O Dy Dy O O Dy O Dy O O O Dy Dy O O O Dy O Dy O O Dy Dy O O Dy O Dy O O O Dy Dy O O O Dy", "substrate_atoms": 104, "positions_from_the_learned_potential_A": [[1.41, 3.8, 8.7], [2.72, 5.78, 8.72], [-2.75, 9.62, 8.74], [1.35, 7.72, 8.74], [-1.36, 9.61, 10.62], [0.01, 3.82, 10.63], [-0.0, 7.69, 10.65], [-1.37, 13.53, 10.66], [1.37, 7.66, 12.56], [-2.74, 9.63, 12.57], [2.74, 5.75, 12.58], [1.37, 3.84, 12.6], [-1.37, 13.48, 14.49], [0.0, 7.68, 14.51], [0.0, 3.8, 14.51], [-1.37, 9.64, 14.53], [1.37, 3.79, 16.43], [2.74, 5.75, 16.45], [-2.74, 9.63, 16.45], [1.37, 7.71, 16.47], [-1.37, 9.62, 18.37], [-0.0, 3.82, 18.39], [0.0, 7.7, 18.39], [-1.37, 13.54, 18.41], [1.37, 7.69, 20.31], [-2.74, 9.65, 20.33], [2.74, 5.77, 20.33], [1.37, 3.85, 20.35], [-1.37, 13.51, 22.25], [0.0, 7.72, 22.27], [0.0, 3.84, 22.27], [-1.37, 9.68, 22.28], [1.37, 3.83, 24.18], [2.74, 5.79, 24.2], [-2.74, 9.67, 24.2], [1.37, 7.75, 24.22], [-1.39, 9.62, 26.17], [-0.01, 3.84, 26.12], [-0.01, 7.72, 26.11], [4.1, 5.81, 26.19], [1.37, 7.69, 28.0], [-2.72, 9.61, 28.19], [2.73, 5.77, 28.12], [1.4, 3.83, 28.05], [-1.32, 13.45, 30.05], [5.43, 7.73, 30.1], [0.05, 3.82, 29.92], [-1.08, 9.65, 30.07], [0.53, 3.8, 7.49], [3.62, 5.8, 7.48], [-1.89, 9.59, 7.51], [0.48, 7.72, 7.52], [1.41, 11.55, 8.7], [-2.75, 5.78, 8.72], [2.72, 9.62, 8.74], [-4.12, 7.72, 8.74], [4.11, 9.61, 10.62], [0.01, 11.57, 10.63], [-0.0, 15.44, 10.65], [-1.37, 5.77, 10.66], [-4.1, 7.66, 12.56], [2.73, 9.63, 12.57], [-2.73, 5.75, 12.58], [1.37, 11.59, 12.6], [-1.37, 5.72, 14.49], [0.0, 15.44, 14.51], [-0.0, 11.56, 14.51], [4.1, 9.64, 14.53], [1.37, 11.55, 16.43], [-2.74, 5.75, 16.45], [2.74, 9.63, 16.45], [-4.1, 7.71, 16.47], [4.1, 9.62, 18.37], [0.0, 11.58, 18.39], [0.0, 15.45, 18.39], [-1.37, 5.78, 18.41], [-4.1, 7.69, 20.31], [2.74, 9.65, 20.33], [-2.74, 5.77, 20.33], [1.37, 11.61, 20.35], [-1.37, 5.76, 22.25], [0.0, 15.47, 22.27], [0.0, 11.6, 22.27], [4.1, 9.68, 22.28], [1.37, 11.58, 24.18], [-2.74, 5.79, 24.2], [2.74, 9.67, 24.2], [-4.1, 7.75, 24.22], [4.1, 9.64, 26.13], [-0.03, 11.6, 26.11], [-0.0, 15.48, 26.13], [-1.38, 5.82, 26.19], [-4.19, 7.7, 28.1], [2.69, 9.68, 28.05], [-2.75, 5.82, 28.12], [1.36, 11.66, 28.02], [-1.2, 5.77, 29.96], [0.21, 7.67, 30.03], [0.12, 11.62, 29.96], [-1.37, 1.98, 29.99], [0.53, 11.55, 7.49], [-1.85, 5.8, 7.48], [3.58, 9.59, 7.51], [-4.99, 7.72, 7.52], [-2.05, 4.06, 48.52], [-0.65, 9.33, 48.3], [-2.11, 7.69, 48.45], [4.1, 7.93, 48.26], [-0.78, 5.81, 48.14], [-0.71, 13.61, 48.13], [0.15, 11.49, 48.22], [0.68, 4.13, 47.94], [-0.77, 2.34, 47.99], [0.69, 7.73, 47.92], [1.97, 11.88, 46.86], [3.25, 5.6, 46.67], [-1.82, 9.78, 46.58], [0.71, 13.89, 46.57], [-3.12, 7.8, 46.49], [2.45, 7.8, 46.59], [0.74, 1.67, 46.37], [-1.88, 5.78, 46.27], [3.23, 9.99, 46.34], [1.99, 3.64, 46.27], [0.76, 7.91, 44.96], [-0.73, 13.31, 44.83], [0.79, 11.49, 44.89], [0.37, 4.08, 44.71], [-0.69, 1.97, 44.63], [-0.68, 9.72, 44.62], [3.71, 7.62, 44.57], [-2.16, 7.97, 44.4], [-0.66, 6.13, 44.42], [-2.11, 11.58, 44.33], [2.05, 8.06, 43.04], [0.88, 1.72, 42.99], [0.45, 13.68, 42.99], [3.37, 10.06, 42.87], [1.73, 11.66, 42.82], [1.67, 3.91, 42.82], [-2.1, 5.52, 42.77], [0.45, 9.66, 42.66], [0.88, 6.11, 42.65], [-3.42, 7.51, 42.6], [-2.1, 11.78, 41.31], [-0.65, 1.69, 41.22], [3.31, 7.61, 41.23], [-1.75, 7.95, 41.1], [-0.68, 13.6, 41.0], [-0.68, 5.85, 41.0], [0.4, 3.75, 40.9], [0.8, 11.84, 40.78], [-0.71, 10.01, 40.78], [-4.73, 7.67, 40.69], [2.06, 4.19, 39.4], [-2.24, 5.6, 39.35], [3.66, 9.8, 39.35], [0.74, 6.18, 39.23], [2.38, 7.79, 39.18], [-3.04, 7.79, 39.18], [0.74, 9.4, 39.13], [3.66, 5.77, 39.02], [-2.24, 9.98, 39.02], [2.06, 11.4, 38.97], [-4.73, 7.9, 37.68], [-0.71, 5.57, 37.58], [0.8, 3.74, 37.59], [0.39, 11.83, 37.46], [-0.68, 9.73, 37.36], [-0.68, 1.97, 37.37], [-1.75, 7.63, 37.27], [3.31, 7.97, 37.14], [-0.65, 13.88, 37.14], [-2.1, 3.8, 37.06], [-3.41, 8.05, 35.74], [0.87, 9.45, 35.67], [0.43, 5.94, 35.67], [-2.08, 10.04, 35.52], [1.75, 3.9, 35.6], [1.69, 11.66, 35.58], [3.37, 5.52, 35.46], [0.42, 1.93, 35.4], [0.87, 13.82, 35.41], [2.07, 7.49, 35.36], [-2.05, 3.98, 33.94], [-0.59, 9.41, 33.92], [-2.02, 7.6, 33.92], [3.74, 7.9, 33.74], [-0.6, 5.85, 33.67], [-0.59, 13.56, 33.72], [0.35, 11.44, 33.64], [0.93, 4.22, 33.52], [-0.62, 2.19, 33.51], [0.86, 7.66, 33.38], [2.03, 11.94, 32.17], [3.34, 5.6, 31.63], [-1.72, 9.68, 31.67], [1.14, 13.84, 32.55], [-3.14, 7.73, 31.94], [2.47, 7.73, 31.92], [-4.26, 9.45, 32.57], [-1.85, 5.76, 31.53], [3.26, 9.85, 31.51], [2.11, 3.54, 31.88]], "relaxed_positions_A": [[1.41, 3.8, 8.7], [2.72, 5.78, 8.72], [-2.75, 9.62, 8.74], [1.35, 7.72, 8.74], [-1.36, 9.61, 10.62], [0.01, 3.82, 10.63], [-0.0, 7.69, 10.65], [-1.37, 13.53, 10.66], [1.37, 7.66, 12.56], [-2.74, 9.63, 12.57], [2.74, 5.75, 12.58], [1.37, 3.84, 12.6], [-1.37, 13.48, 14.49], [0.0, 7.68, 14.51], [0.0, 3.8, 14.51], [-1.37, 9.64, 14.53], [1.37, 3.79, 16.43], [2.74, 5.75, 16.45], [-2.74, 9.63, 16.45], [1.37, 7.71, 16.47], [-1.37, 9.62, 18.37], [0.0, 3.82, 18.39], [0.0, 7.7, 18.39], [-1.37, 13.54, 18.41], [1.37, 7.69, 20.31], [-2.74, 9.65, 20.33], [2.74, 5.77, 20.33], [1.37, 3.85, 20.35], [-1.37, 13.51, 22.25], [0.0, 7.72, 22.27], [0.0, 3.84, 22.27], [-1.37, 9.68, 22.28], [1.37, 3.83, 24.18], [2.74, 5.79, 24.2], [-2.74, 9.67, 24.2], [1.37, 7.75, 24.22], [-1.39, 9.63, 26.17], [-0.01, 3.84, 26.12], [-0.01, 7.72, 26.11], [4.1, 5.8, 26.18], [1.38, 7.69, 27.97], [-2.71, 9.61, 28.23], [2.73, 5.76, 28.13], [1.41, 3.82, 28.04], [-1.32, 13.46, 30.04], [5.42, 7.74, 30.12], [0.06, 3.81, 29.93], [-1.06, 9.66, 30.06], [0.53, 3.8, 7.49], [3.62, 5.8, 7.48], [-1.89, 9.59, 7.51], [0.48, 7.72, 7.52], [1.41, 11.55, 8.7], [-2.75, 5.78, 8.72], [2.72, 9.62, 8.74], [-4.12, 7.72, 8.74], [4.11, 9.61, 10.62], [0.01, 11.57, 10.63], [-0.0, 15.44, 10.65], [-1.37, 5.77, 10.66], [-4.1, 7.66, 12.56], [2.73, 9.63, 12.57], [-2.73, 5.75, 12.58], [1.37, 11.59, 12.6], [-1.37, 5.72, 14.49], [0.0, 15.44, 14.51], [0.0, 11.56, 14.51], [4.1, 9.64, 14.53], [1.37, 11.55, 16.43], [-2.74, 5.75, 16.45], [2.74, 9.63, 16.45], [-4.1, 7.71, 16.47], [4.1, 9.62, 18.37], [0.0, 11.58, 18.39], [0.0, 15.45, 18.39], [-1.37, 5.78, 18.41], [-4.1, 7.69, 20.31], [2.74, 9.65, 20.33], [-2.74, 5.77, 20.33], [1.37, 11.61, 20.35], [-1.37, 5.76, 22.25], [0.0, 15.47, 22.27], [0.0, 11.6, 22.27], [4.1, 9.68, 22.28], [1.37, 11.58, 24.18], [-2.74, 5.79, 24.2], [2.74, 9.67, 24.2], [-4.1, 7.75, 24.22], [4.1, 9.64, 26.13], [-0.03, 11.6, 26.1], [0.0, 15.48, 26.14], [-1.38, 5.81, 26.19], [-4.18, 7.71, 28.11], [2.69, 9.68, 28.06], [-2.75, 5.82, 28.14], [1.37, 11.66, 28.0], [-1.19, 5.76, 29.96], [0.22, 7.66, 30.01], [0.14, 11.63, 29.96], [-1.38, 1.99, 29.97], [0.53, 11.55, 7.49], [-1.85, 5.8, 7.48], [3.58, 9.59, 7.51], [-4.99, 7.72, 7.52], [-2.04, 4.08, 48.44], [-0.65, 9.35, 48.22], [-2.1, 7.72, 48.36], [4.1, 7.96, 48.18], [-0.77, 5.84, 48.06], [-0.7, 13.63, 48.05], [0.16, 11.52, 48.13], [0.69, 4.15, 47.85], [-0.77, 2.37, 47.91], [0.69, 7.76, 47.84], [1.98, 11.91, 46.77], [3.25, 5.62, 46.58], [-1.82, 9.81, 46.5], [0.72, 13.92, 46.49], [-3.11, 7.83, 46.4], [2.46, 7.83, 46.5], [0.75, 1.7, 46.28], [-1.87, 5.8, 46.19], [3.23, 10.01, 46.25], [2.0, 3.67, 46.19], [0.76, 7.94, 44.87], [-0.72, 13.33, 44.74], [0.79, 11.51, 44.8], [0.38, 4.1, 44.62], [-0.68, 2.0, 44.55], [-0.68, 9.75, 44.53], [3.72, 7.65, 44.48], [-2.16, 7.99, 44.32], [-0.65, 6.16, 44.33], [-2.1, 11.61, 44.24], [2.05, 8.09, 42.95], [0.88, 1.75, 42.9], [0.45, 13.71, 42.9], [3.38, 10.08, 42.78], [1.73, 11.69, 42.74], [1.68, 3.94, 42.74], [-2.1, 5.55, 42.69], [0.46, 9.68, 42.57], [0.89, 6.13, 42.57], [-3.41, 7.54, 42.52], [-2.09, 11.81, 41.23], [-0.64, 1.72, 41.14], [3.32, 7.64, 41.14], [-1.75, 7.98, 41.02], [-0.68, 13.63, 40.92], [-0.67, 5.88, 40.92], [0.4, 3.78, 40.82], [0.81, 11.87, 40.69], [-0.71, 10.03, 40.7], [-4.72, 7.7, 40.61], [2.07, 4.21, 39.32], [-2.23, 5.62, 39.27], [3.67, 9.83, 39.26], [0.75, 6.21, 39.15], [2.39, 7.82, 39.1], [-3.03, 7.82, 39.1], [0.75, 9.43, 39.05], [3.67, 5.8, 38.93], [-2.23, 10.01, 38.93], [2.07, 11.42, 38.88], [-4.72, 7.93, 37.59], [-0.71, 5.6, 37.5], [0.8, 3.76, 37.51], [0.4, 11.86, 37.38], [-0.67, 9.75, 37.28], [-0.68, 2.0, 37.28], [-1.75, 7.66, 37.18], [3.32, 7.99, 37.05], [-0.65, 13.91, 37.06], [-2.1, 3.83, 36.97], [-3.4, 8.09, 35.62], [0.88, 9.47, 35.61], [0.45, 5.95, 35.61], [-2.08, 10.06, 35.47], [1.76, 3.92, 35.5], [1.69, 11.69, 35.48], [3.38, 5.54, 35.42], [0.42, 1.96, 35.34], [0.88, 13.85, 35.36], [2.08, 7.51, 35.27], [-2.03, 3.99, 33.91], [-0.58, 9.42, 33.84], [-1.99, 7.61, 33.88], [3.75, 7.91, 33.7], [-0.6, 5.86, 33.6], [-0.58, 13.57, 33.64], [0.37, 11.46, 33.6], [0.95, 4.24, 33.45], [-0.6, 2.19, 33.42], [0.88, 7.69, 33.33], [2.05, 11.96, 32.13], [3.35, 5.63, 31.63], [-1.68, 9.68, 31.67], [1.2, 13.87, 32.57], [-3.12, 7.74, 31.86], [2.48, 7.75, 31.85], [-4.16, 9.46, 32.63], [-1.84, 5.76, 31.53], [3.25, 9.85, 31.5], [2.16, 3.55, 31.83]], "largest_force_eV_per_A": 0.04}, "notes_on_the_results": {"warnings": ["Alone, the slab of Si₃Ge has states deep in its gap, as a face that isn't fully reconstructed does. Its bare levels, the dipole and the work may therefore be far from a real surface's, and so may the line-up where the crystals hardly bond.", "In the slab of Dy₂O₃, the elements' potentials have shifted from the bulk's by amounts that differ by 0.30 eV, and their mean places its edges."]}, "run_times": ["structure search with the learned potential PET-MAD and D3 (204 atoms): 618 s on 16 vCPUs (AMD EPYC).", "r²SCAN+rVV10 potentials and edges of a bulk crystal in our DFT code, 2 runs (4 to 40 atoms): 4 to 9 s each on 16 vCPUs (AMD EPYC).", "HSE06 band edges of a bulk crystal in our DFT code (4 atoms): 7 s on 16 vCPUs (AMD EPYC).", "HSE06 band edges of a bulk crystal in our DFT code (40 atoms): 116 s on 60 vCPUs (AMD EPYC).", "r²SCAN+rVV10 relaxation of a slab in our DFT code, 5 runs (100 to 204 atoms): 77 to 1,108 s each on 16 vCPUs (AMD EPYC, Intel Xeon).", "r²SCAN+rVV10 single point of a slab in our DFT code, 2 runs (204 atoms): 226 to 488 s each on 60 vCPUs (Intel Xeon).", "r²SCAN+rVV10 single point of a slab in our DFT code, 3 runs (100 to 104 atoms): 108 to 196 s each on 16 vCPUs (AMD EPYC, Intel Xeon)."]}